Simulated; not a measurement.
{"formula": "Rb2SnW3O12", "space_group": "C2", "property": "band gap", "method": {"name": "HSE06, without phonons or spin–orbit coupling, but for the values that name the coupling", "program": "dft"}, "notes": ["HSE06's band edges were sought on its k-mesh, at points where the ground state's bands lie at or near their edges, and where its own levels pointed to a narrower gap. So a place that symmetry doesn't fix is usually taken from those bands, and is only rough.", "The change that spin–orbit coupling makes to the gap is from HSE06 made self-consistent with it.", "Coordinates of k are in the reciprocal axes of the conventional cell."], "values": {"band_gap_eV": 4.43, "gap_type": "indirect", "valence_top_at": "near k = (0.82, 0.21, −0.21)", "conduction_bottom_at": "zone-boundary point k = (1, 0, 0)", "least_direct_gap_eV": 4.46, "least_direct_gap_at": "zone-boundary point k = (1, 0, 0)", "band_gap_with_spin_orbit_eV": 4.37, "gap_type_with_spin_orbit": "indirect, but nearly direct", "least_direct_gap_with_spin_orbit_eV": 4.39}, "structure": {"cell": {"a": 12.47, "b": 7.462, "c": 7.269, "beta": 124.11}, "sites": [["Rb", "4c", 0.1359, 0, 0.382], ["Sn", "2a", 0, 0.4358, 0], ["W", "2b", 0, 0.4799, 0.5], ["W", "4c", 0.2484, 0.2257, 0.9803], ["O", "4c", 0.0671, 0.4354, 0.3297], ["O", "4c", 0.1231, 0.6362, 0.6906], ["O", "4c", 0.1273, 0.2683, 0.6896], ["O", "4c", 0.1306, 0.6317, 0.0653], ["O", "4c", 0.1324, 0.2407, 0.0671], ["O", "4c", 0.1876, 0.948, 0.9395]], "relaxed_in": "r²SCAN", "starting_structure": "a guess, made by putting other elements into another crystal's structure, and relaxing or resizing it with learned potentials"}, "ground_state": {"method": "r²SCAN", "program": "dft", "energy_above_hull_meV_per_atom": 0, "band_gap_eV": 3.4, "band_gap_with_spin_orbit_eV": 3.34, "magnetic_order": "none"}, "notes_on_the_results": {"on_the_method": {"known_error": "In our tests on 35 oxides of early transition metals to which it gave over 4 eV, HSE06's gap was always wider than the measured one, mostly an edge of absorption, by 1.0 eV on average."}}, "run_times": {"this_property": ["HSE06 single point with band energies, 2 runs (18 atoms): 24 s (16 k-points, bands at 2 k-points) and 43 s (3×3×3 k-mesh, bands at 7 k-points) on 16 vCPUs (Intel Xeon).", "HSE06+SOC single point with band energies (18 atoms, 16 k-points, bands at 2 k-points): 3.1 min on 16 vCPUs (Intel Xeon).", "Together these used 68 vCPU-minutes."]}}